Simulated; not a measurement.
{"formula": "K3H2At3", "space_group": "P-1", "property": "orbital make-up of the electronic states", "method": {"name": "r²SCAN+rVV10, with Löwdin's projections of the states", "program": "our DFT code", "known_error": "In our tests on 61 crystals, our DFT code and VASP agreed within 0.05 eV on a centre and 1 point on a share nine times in ten, but another choice of orbitals often changes a share by 10 to 60% of itself, and typically moves a centre by 0.1 eV, or by 0.3 for an early metal's d and 0.7 for a metal's p."}, "notes": ["Our DFT code projects the states on free atoms' orbitals, made orthogonal by Löwdin's method, and our own script averages over energy, so counts and shares are approximate.", "A shell's centre is the mean energy of the middle 80% of its filled states, over all its element's atoms, and its marks are the means around their 10% and 90% points. Its count includes its share of the bonds, so a formally empty shell has one too.", "Energies are from the valence-band top, and states are counted down to −12 eV, or −17 for K 3p and At 6p. A shell may have gaps between its marks, so its centre is a mean and needn't be a level. Weight in a distant band can pull a mark far out, and the centre too.", "The shares of the highest filled and the lowest empty state are means over any states that are degenerate with them. Those within 0.3 eV can differ, since a flatter band nearby can outweigh that state.", "These states are calculated without spin–orbit coupling, which would split At 6p.", "The remaining notes are on the crystal's structure and ground state.", "The crystal's structure is within 0.1 Å of space group C2/m.", "Nearly all the compounds of At from which the hull is built are copies of like elements' compounds, so a missing competing phase is likelier than usual.", "Spin–orbit coupling, left out unless a result names it, is strong in At. In our r²SCAN tests it raised four astatides' formation energies by 0.2 eV per At atom, lowered KAtF₄'s by as much, and narrowed the astatides' gaps by up to 0.9 eV.", "The gap in r²SCAN+rVV10 is typically 20 to 30% too narrow, by our tests.", "With spin–orbit coupling a gap in r²SCAN+rVV10 is usually too narrow, so it needn't be nearer the real one than the gap without."], "caution": "Some of these results are doubtful; see the notes after them.", "values": {"filled_shells": {"K 3p": {"electrons_per_atom": 6.0, "centre_eV": -12.75, "lower_mark_eV": -13.0, "upper_mark_eV": -12.5}, "H 1s": {"electrons_per_atom": 1.0, "centre_eV": -5.89, "lower_mark_eV": -5.9, "upper_mark_eV": -5.5}, "At 6p": {"electrons_per_atom": 5.7, "centre_eV": -0.58, "lower_mark_eV": -1.1, "upper_mark_eV": -0.2}}, "shares_within_0.3_eV_of_the_valence_band_top_percent": {"At 6p": 98, "the rest": 1}, "shares_within_0.3_eV_of_the_conduction_band_bottom_percent": {"At 6p": 4, "H 1s": 2, "the rest": 94}, "shares_of_the_highest_filled_state_percent": {"At 6p": 99, "H 1s": 1, "the rest": 1}, "shares_of_the_lowest_empty_state_percent": {"At 6p": 2, "H 1s": 1, "the rest": 97}}, "structure": {"cell": {"a": 5.056, "b": 5.06, "c": 12.381, "alpha": 82.04, "beta": 82.53, "gamma": 89.51}, "sites": [["K", "1a", 0, 0, 0], ["K", "2i", 0.4045, 0.3981, 0.2919], ["H", "2i", 0.4497, 0.4509, 0.5164], ["At", "1e", 0.5, 0.5, 0], ["At", "2i", 0.0918, 0.0983, 0.7016]], "relaxed_in": "r²SCAN+rVV10", "starting_structure": "a guess, made by putting other elements into another crystal's structure, with its cell estimated from like compounds, by learned potentials and a fit to DFT's volumes"}, "ground_state": {"method": "r²SCAN+rVV10", "program": "our DFT code", "energy_above_hull_meV_per_atom": 36, "magnetic_order": "none"}, "notes_on_the_results": {"notes": ["The highest energy at which K 3p holds most of the states is −12.39 eV, and the next band begins 6.45 eV above that.", "The rest of the states lies in shells that aren't named, such as most elements' outer s, or in no orbital, as between the atoms. At the conduction-band bottom it is so large that the named shells are a poor description. Most metals' empty p shells aren't projected on, so their neighbours' counts and shares take in part of that weight."]}, "run_times": {"this_property": ["Our DFT code, r²SCAN+rVV10 single point with density of states (8 atoms, 75 k-points, 605-point k-mesh for the density of states): 57 s on 16 vCPUs (Intel Xeon)."]}}